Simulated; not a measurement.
{"formula": "ScAs3S6", "space_group": "P2_1/m", "property": "lattice thermal conductivity", "of": {"temperature_K": 300}, "method": {"name": "harmonic phonons by finite displacements in r²SCAN+rVV10", "program": "Our DFT code for the forces and phonopy 4.13 for the interpolation, with our own scripts for the force constants and sums", "known_error": "In our tests of r²SCAN, 11 of 136 crystals with a measured structure had an imaginary mode, and in 7 crystals whose lowest mode was at 20i to 73i cm⁻¹, VASP's lay within 9 cm⁻¹ of it."}, "notes": ["Wavevectors q are in the reciprocal axes of the conventional cell."], "caution": "The crystal's structure or ground state is in some doubt; see the notes after the results.", "values": {"conductivity_W_per_m_K": null}, "structure": {"cell": {"a": 10.921, "b": 3.531, "c": 11.407, "beta": 101.94}, "sites": [["Sc", "2e", 0.1827, 0.25, 0.0266], ["As", "2e", 0.3308, 0.25, 0.426], ["As", "2e", 0.6021, 0.25, 0.1546], ["As", "2e", 0.9607, 0.25, 0.72], ["S", "2e", 0.1191, 0.25, 0.4318], ["S", "2e", 0.2558, 0.25, 0.7905], ["S", "2e", 0.6226, 0.25, 0.4379], ["S", "2e", 0.6296, 0.25, 0.9642], ["S", "2e", 0.7835, 0.25, 0.7922], ["S", "2e", 0.9636, 0.25, 0.1042]], "relaxed_in": "r²SCAN+rVV10", "starting_structure": "a guess, made by putting other elements into a known structure and scaling its cell"}, "ground_state": {"method": "r²SCAN+rVV10", "program": "our DFT code", "energy_above_hull_meV_per_atom": 63, "magnetic_order": "none"}, "notes_on_the_results": {"notes": ["No conductivity was calculated, since the Boltzmann equation needs every phonon to be real.", "There are imaginary modes at 8 of the 8 wavevectors that were calculated. The lowest calculated mode is 58i cm⁻¹ at q = (0, 1/2, 1/2). It has 90% of its kinetic energy on As. As moves furthest. So the crystal would distort at 0 K, unless zero-point motion prevents it. Heat can make such a structure stable, which harmonic phonons can't show.", "The remaining notes are on the crystal's structure and ground state.", "At its size, the gap in r²SCAN+rVV10 is typically 20 to 40% too narrow, by our tests, and can be under half the real one."]}, "run_times": {"this_property": ["Our DFT code, r²SCAN+rVV10 single point, 161 runs: from 22 s (20 atoms, 144 k-points) to 2.1 min (40 atoms, 72 k-points) on 16 vCPUs, summing to 3.1 h.", "Our DFT code, r²SCAN DFPT permittivity and Born charges with their ground state (20 atoms, 96 k-points, further k-points of its own for the field's response): 2.8 min on 16 vCPUs (AMD EPYC).", "phonopy, phonon spectrum and thermal properties from given force constants (20 atoms): 5 s on 4 vCPUs (AMD EPYC).", "phonopy, phonon density of states from given force constants (20 atoms): 3 s on 4 vCPUs (AMD EPYC).", "Together these used 50 vCPU-hours."]}}